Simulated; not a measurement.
{"formula": "Mg2AuZn", "space_group": "Cmcm", "property": "Bader charges", "method": {"name": "r²SCAN, with Bader's analysis of the density", "program": "our DFT code", "known_error": "In our tests on over 100 crystals, our DFT code's and VASP's mean charges of an element differed by 0.01 e in the median, and by about 0.3 e at most, in perchlorates, where our DFT code's match a calculation with all the electrons."}, "notes": ["A Bader charge is not an oxidation state: in a salt it's usually smaller, and in an alloy it also counts how the atoms share the space.", "Our own script averages the atoms' charges, and gives any maximum of the density on a bond between two like atoms of a non-metal or metalloid to those atoms.", "Electrons between the atoms, as in an electride, count as an atom's unless the density has a maximum there.", "The values leave out spin–orbit coupling."], "caution": "The crystal's structure or ground state is in some doubt; see the notes after the results.", "values": {"mean_charges_e": {"Mg": 1.55, "Au": -2.62, "Zn": -0.47}, "mean_basin_volumes_Å3": {"Mg": 6.7, "Au": 37.3, "Zn": 20.9}}, "structure": {"cell": {"a": 8.246, "b": 6.938, "c": 5.006}, "sites": [["Mg", "8g", 0.1846, 0.3457, 0.25], ["Au", "4c", 0, 0.6711, 0.25], ["Zn", "4a", 0, 0, 0]], "relaxed_in": "r²SCAN", "starting_structure": "a guess, made by putting other elements into another crystal's structure, and relaxing or resizing it with learned potentials"}, "ground_state": {"method": "r²SCAN", "program": "our DFT code", "energy_above_hull_meV_per_atom": 5, "magnetic_order": "none"}, "notes_on_the_results": {"notes": ["The remaining notes are on the crystal's structure and ground state.", "Learned potentials relaxed some other structures of this formula and put them higher, and DFT didn't calculate them, so one may still be lower."]}, "run_times": {"this_property": ["Our DFT code, r²SCAN single point with Bader charges (8 atoms, 588 k-points): 30 s on 4 vCPUs (AMD EPYC)."]}}